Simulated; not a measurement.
{"series": "Pairs of Y on a site of Ca with a defect on a site of F in fluorite-type CaF2, at the charge +1", "what_changes": "the partner", "about": "These values are gathered from the members' own records, and the series may have further members that aren't given here. A pair of members is compared in the methods that have both. The methods disagree on it if two put it in opposite orders, each by more than any stated margin, and it's otherwise too close to tell if one is within that margin. Signs are counted likewise. A percentage is null where the mean size is within the margin. Agreement between methods doesn't show that they're right.", "quantities": [{"quantity": "the relaxation volume with the Fermi level tied to the conduction band's edge, in Å³", "methods_and_checks": ["Plane-wave PAW DFT, from supercells' stresses, with each method on its own lattice. Against measurements, and as a share of their mean size, HSE06 missed the volumes of 12 dopants in Si, Ge, GaAs and diamond by 20% on average, the pressure shifts of 16 levels in Si, Ge, GaAs and InP by 19%, and the traceless dipoles of 6 defects in Si and diamond by 26%, with every clear sign right. Most of those levels' shifts are largely the band's own. No other host was checked, and so no oxide or nitride."], "members": [{"member": "O on a site of F", "HSE06": 14.2, "DD-r²SCAN": 13.8, "r²SCAN": 13.2}, {"member": "a vacancy of F", "HSE06": 12.3, "DD-r²SCAN": 12.0, "r²SCAN": 11.5}], "agreement": {"margin": 0.7, "all methods": {"on_each_member's_sign": {"agree": 2, "disagree": 0}, "on_each_pair's_order": {"agree": 1, "disagree": 0}}, "DD-r²SCAN against HSE06": {"on_each_member's_sign": {"agree": 2, "disagree": 0}, "on_each_pair's_order": {"agree": 1, "disagree": 0}, "mean_difference": -0.35, "mean_absolute_difference_as_percent_of_the_mean_size": 2.6, "mean_absolute_difference_in_changes_between_members_as_percent_of_their_mean_size": 5.3}, "r²SCAN against HSE06": {"on_each_member's_sign": {"agree": 2, "disagree": 0}, "on_each_pair's_order": {"agree": 1, "disagree": 0}, "mean_difference": -0.9, "mean_absolute_difference_as_percent_of_the_mean_size": 6.8, "mean_absolute_difference_in_changes_between_members_as_percent_of_their_mean_size": 10.5}}}]}